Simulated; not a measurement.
{"subject": "Diffusion of Ru in place of Rh, with one Rh vacancy, along the Σ5 (310)[001] symmetric tilt boundary of RhAl (CsCl type)", "series": ["Vacancies, alone or with a guest, diffusing along the Σ5 (310)[001] symmetric tilt boundary of RhAl (CsCl type), in which the moving element changes", "Diffusion of Ru in place of Rh, with one Rh vacancy, along grain boundaries of RhAl (CsCl type), in which the boundary changes"], "method": "Plane-wave PAW r²SCAN in our DFT code, at a cutoff of 450 eV, with no spin–orbit coupling, zero-point energy, tunnelling or entropy. The periodic cell has 156 sites and one defect, 8.9 Å from its images. Its size is fixed, as are the atoms at its second boundary, 12.7 Å away. The perfect crystal's cell has 128 sites, and meshes that are about as dense. The perfect crystal's lowest form was also relaxed in r²SCAN in a cell of 432 sites. That changes its lowest energy by -0.13 eV in r²SCAN, and the segregation energies count from there. PBEsol and RPBE take r²SCAN's change. The perfect crystal's barriers are still the smaller cell's. A learned potential proposed the defect's forms and the hops between them, some of several atoms at once, within about 4.5 Å of the boundary. An optimiser of ours then relaxed on r²SCAN's forces the forms that might be lowest, and the forms and saddles of the lowest routes, aiming at 0.03 eV/Å, on 5 k-points and with a Gaussian smearing of 0.25 eV. Those runs had no spin. It passed by those of the host's hops that the potential, corrected by the case's DFT results, put about 0.3 eV or more under their route's top. Hops in which atoms pass from site to site in a ring round the cell, or that take an antisite about half its width from the rest of the defect, were left out. Each relaxed hop was traced from end to end, in steps that move no atom by more than about 1 Å, so a short one may have no points but its ends and its top. No frequencies were calculated. Each energy is a single point on 27 k-points, with a search for lower electronic states, extrapolated from a smearing of 0.15 eV. There the program solves a few k-points and interpolates to the rest, and the search's trials take a coarser mesh. The other methods are such single points on r²SCAN's deciding structures, on 27 k-points, scaled to their own volume of RhAl: PBEsol (360 eV, lengths × 0.9977) and RPBE (360 eV, lengths × 1.0142). Lengths, charges and moments are r²SCAN's. A route is a chain of hops that carries Ru on without end, at least partly along the named direction, and its migration barrier is its highest point over that defect's lowest form. A guest and its vacancy or extra atom travel together, within about half the cell's width, so routes on which they part are left out. Of the host's atoms only Rh was sent from site to site, so forms and routes with antisites weren't sought, though any that turned up count. They could raise or lower the barrier. Each migration barrier counts from the lowest state in its own cell, so where the boundary binds the mover it can have a higher one than the crystal and still carry more.", "known_errors": "In random cases without a gap, a second search, twice as hard and on another potential, changed the easiest direction's value by 0.03 eV on average (2% of the mean value), and by over 0.1 eV in 4 of 32, and the other direction's by 0.02 eV on average (1% of the mean value), and by over 0.1 eV in 3 of 32. In tests, mostly of metals' grain boundaries, a new search in a cell of about twice the area changed the easiest direction's value by 0.15 eV on average (8% of the mean value), and by over 0.1 eV in 7 of 12, and the other direction's by 0.13 eV on average (6% of the mean value), and by over 0.1 eV in 3 of 11. One ordered boundary or interface at 0 K isn't a real one, which is more disordered and has many routes. ", "lab_check": "Too few measurements could be compared to pass or fail our migration barriers in conducting compounds. The mean error of r²SCAN was 1.56 eV for 3 loosely measured activation energies of guests in films of TiN (205% of their size, with all of ours too high). Such measurements disagree widely, and a film may have open gaps between its grains.", "clean_boundary": {"method": "r²SCAN", "crystal": "CsCl type", "sigma": 5, "disorientation_deg": 36.87, "energy_J_m2": 1.503, "excess_volume_A": 0.47, "work_of_separation_J_m2": 3.5, "roomiest_hole_radius_A": 2.24, "roomiest_hole_radius_in_the_bulk_A": 1.67, "repeat_in_coincidence_cells": 1, "found_by": "A search of 1,000 trials on interatomic potentials, ranked by the learned PET-MAD, varied the grains' slide, the boundary's number of atoms and its repeat, at the crystal's composition. r²SCAN relaxed the lowest candidates, and this is the lowest of those that ended soundly, or the simplest that ties with it."}, "in_the_perfect_crystal": [{"defect": "Ru in place of Rh, with one Rh vacancy", "searched": {"PET-MAD": {"starts": 20, "forms": 4, "paths": 10}, "r²SCAN": {"forms": 4, "paths": 1}}, "forms": [{"form": "A", "Ru": {"neighbours_A": {"Al": [2.56, 2.56, 2.56, 2.56, 2.56, 2.56, 2.56, 2.64], "Rh": [2.99, 2.99, 2.99, 3.0, 3.0, 3.0]}, "next_atom_beyond_those_A": 4.21, "Voronoi_volume_A3": 13.1, "from_the_nearest_Rh_site_A": 0.01, "Bader_charge_e": -2.38}, "emptiest_Rh_site_before_it_was_emptied": {"neighbours_A": {"Al": [2.58, 2.58, 2.58, 2.58, 2.58, 2.58, 2.58, 2.58], "Rh": [2.98, 2.98, 2.98, 2.98, 2.98, 2.98]}, "next_atom_beyond_those_A": 4.21, "Voronoi_volume_A3": 13.2}, "nearest_atom_to_that_site_now_A": 2.46, "Ru_to_that_A": 5.15, "over_the_lowest_form_eV": {"r²SCAN": 0.0}}, {"form": "B", "Ru": {"neighbours_A": {"Al": [2.55, 2.56, 2.56, 2.56, 2.56, 2.56, 2.56, 2.56], "Rh": [2.97, 2.97, 3.0, 3.0, 3.0, 3.0]}, "next_atom_beyond_those_A": 4.21, "Voronoi_volume_A3": 13.0, "from_the_nearest_Rh_site_A": 0.0, "Bader_charge_e": -2.49}, "emptiest_Rh_site_before_it_was_emptied": {"neighbours_A": {"Al": [2.58, 2.58, 2.58, 2.58, 2.58, 2.58, 2.58, 2.58], "Rh": [2.98, 2.98, 2.98, 2.98, 2.98, 2.98]}, "next_atom_beyond_those_A": 4.21, "Voronoi_volume_A3": 13.2}, "nearest_atom_to_that_site_now_A": 2.46, "Ru_to_that_A": 5.96, "over_the_lowest_form_eV": {"r²SCAN": 0.08}}, {"form": "C", "Ru": {"neighbours_A": {"Al": [2.54, 2.54, 2.54, 2.54, 2.54, 2.54, 2.54, 2.54], "Rh": [2.97, 2.99, 2.99, 2.99, 2.99]}, "next_atom_beyond_those_A": 4.2, "Voronoi_volume_A3": 12.9, "from_the_nearest_Rh_site_A": 0.03, "Bader_charge_e": -2.99}, "emptiest_Rh_site_before_it_was_emptied": {"neighbours_A": {"Al": [2.58, 2.58, 2.58, 2.58, 2.58, 2.58, 2.58, 2.58], "Rh": [2.98, 2.98, 2.98, 2.98, 2.98, 2.98]}, "next_atom_beyond_those_A": 4.21, "Voronoi_volume_A3": 13.2}, "nearest_atom_to_that_site_now_A": 2.45, "Ru_to_that_A": 3.0, "over_the_lowest_form_eV": {"r²SCAN": 0.2}}], "main_hops": [{"hop": 1, "between_forms": ["C", "C"], "atoms_that_move_A": [["Ru", 3.03]], "Ru_at_the_top": {"neighbours_A": {"Al": [2.33, 2.34, 2.34, 2.34]}, "next_atom_beyond_those_A": 3.32, "Voronoi_volume_A3": 16.9, "Bader_charge_e": -1.74}, "top_over_its_two_ends_eV": {"r²SCAN": [4.05, 4.05]}, "top_over_the_lowest_form_eV": {"r²SCAN": 4.25}}], "lowest_route_in_any_direction": {"hops_in_a_repeat": 5, "repeat_A": 2.98, "highest_hop": 1, "migration_barrier_eV": {"r²SCAN": 4.25, "PBEsol": 4.12, "RPBE": 3.76}}}], "at_the_boundary": [{"defect": "Ru in place of Rh, with one Rh vacancy", "searched": {"PET-MAD": {"starts": 91, "forms": 83, "paths": 216}, "r²SCAN": {"forms": 18, "paths": 6, "further_tops_looked_at": 4}}, "forms": [{"form": "A", "Ru": {"height_A": 3.03, "neighbours_A": {"Al": [2.48, 2.48, 2.56, 2.56, 2.6, 2.6, 2.62, 2.62], "Rh": [2.93, 2.99, 2.99, 3.0, 3.04, 3.12]}, "next_atom_beyond_those_A": 4.18, "Voronoi_volume_A3": 13.1, "from_the_nearest_Rh_site_A": 0.03}, "emptiest_Rh_site_before_it_was_emptied": {"height_A": 1.29, "neighbours_A": {"Al": [2.47, 2.47, 2.51, 2.51, 2.69, 2.69], "Rh": [2.59, 2.89, 2.92, 2.98, 2.98]}, "next_atom_beyond_those_A": 3.3, "Voronoi_volume_A3": 14.3}, "nearest_atom_to_that_site_now_A": 2.36, "Ru_to_that_A": 5.75, "over_the_lowest_form_eV": {"r²SCAN": 0.0}}, {"form": "B", "Ru": {"height_A": 3.04, "neighbours_A": {"Al": [2.47, 2.47, 2.55, 2.56, 2.59, 2.6, 2.6, 2.66], "Rh": [2.94, 2.99, 2.99, 3.0, 3.05, 3.13]}, "next_atom_beyond_those_A": 4.16, "Voronoi_volume_A3": 13.1, "from_the_nearest_Rh_site_A": 0.01}, "emptiest_Rh_site_before_it_was_emptied": {"height_A": 1.29, "neighbours_A": {"Al": [2.47, 2.47, 2.51, 2.51, 2.69, 2.69], "Rh": [2.59, 2.89, 2.92, 2.98, 2.98]}, "next_atom_beyond_those_A": 3.3, "Voronoi_volume_A3": 14.3}, "nearest_atom_to_that_site_now_A": 2.36, "Ru_to_that_A": 5.12, "over_the_lowest_form_eV": {"r²SCAN": 0.01}}, {"form": "C", "Ru": {"height_A": 0.0, "neighbours_A": {"Al": [2.56, 2.57, 2.57, 2.57, 2.65, 2.65, 2.66, 2.66], "Rh": [3.0, 3.0, 3.12, 3.12, 3.29]}, "next_atom_beyond_those_A": 4.11, "Voronoi_volume_A3": 14.5, "from_the_nearest_Rh_site_A": 0.06}, "emptiest_Rh_site_before_it_was_emptied": {"height_A": 1.29, "neighbours_A": {"Al": [2.47, 2.47, 2.51, 2.51, 2.69, 2.69], "Rh": [2.59, 2.89, 2.92, 2.98, 2.98]}, "next_atom_beyond_those_A": 3.3, "Voronoi_volume_A3": 14.3}, "nearest_atom_to_that_site_now_A": 2.37, "Ru_to_that_A": 3.35, "over_the_lowest_form_eV": {"r²SCAN": 0.08}}, {"form": "D", "Ru": {"height_A": 3.05, "neighbours_A": {"Al": [2.47, 2.47, 2.55, 2.55, 2.59, 2.59, 2.59, 2.59], "Rh": [2.95, 2.99, 2.99, 2.99, 3.1]}, "next_atom_beyond_those_A": 4.14, "Voronoi_volume_A3": 13.1, "from_the_nearest_Rh_site_A": 0.03}, "emptiest_Rh_site_before_it_was_emptied": {"height_A": 2.08, "neighbours_A": {"Al": [2.53, 2.53, 2.57, 2.57, 2.61, 2.61, 2.73, 2.73], "Rh": [2.89, 2.98, 2.98, 3.02, 3.04]}, "next_atom_beyond_those_A": 4.15, "Voronoi_volume_A3": 13.9}, "nearest_atom_to_that_site_now_A": 2.47, "Ru_to_that_A": 3.05, "over_the_lowest_form_eV": {"r²SCAN": 0.57}}, {"form": "E", "Ru": {"height_A": 1.22, "neighbours_A": {"Al": [2.45, 2.48, 2.5, 2.53, 2.66, 2.69], "Rh": [2.49, 2.9, 2.96, 3.0]}, "next_atom_beyond_those_A": 3.26, "Voronoi_volume_A3": 14.5, "from_the_nearest_Rh_site_A": 0.07}, "emptiest_Rh_site_before_it_was_emptied": {"height_A": 1.29, "neighbours_A": {"Al": [2.47, 2.47, 2.51, 2.51, 2.69, 2.69], "Rh": [2.59, 2.89, 2.92, 2.98, 2.98]}, "next_atom_beyond_those_A": 3.3, "Voronoi_volume_A3": 14.3}, "nearest_atom_to_that_site_now_A": 2.35, "Ru_to_that_A": 2.97, "over_the_lowest_form_eV": {"r²SCAN": 0.6}}, {"form": "F", "Ru": {"height_A": 2.04, "neighbours_A": {"Al": [2.5, 2.5, 2.57, 2.57, 2.58, 2.58, 2.65, 2.65], "Rh": [2.91, 2.98, 2.98, 3.05]}, "next_atom_beyond_those_A": 4.09, "Voronoi_volume_A3": 13.7, "from_the_nearest_Rh_site_A": 0.06}, "emptiest_Rh_site_before_it_was_emptied": {"height_A": 3.06, "neighbours_A": {"Al": [2.5, 2.5, 2.57, 2.57, 2.62, 2.62, 2.64, 2.64], "Rh": [2.92, 2.98, 2.98, 2.98, 3.02, 3.15]}, "next_atom_beyond_those_A": 4.17, "Voronoi_volume_A3": 13.3}, "nearest_atom_to_that_site_now_A": 2.3, "Ru_to_that_A": 3.07, "over_the_lowest_form_eV": {"r²SCAN": 0.71}}], "main_hops": [{"hop": 1, "between_forms": ["E", "E"], "atoms_that_move_A": [["Ru", 2.96]], "Ru_at_the_top": {"height_A": 1.07, "neighbours_A": {"Al": [2.35, 2.35, 2.46], "Rh": [2.66, 2.66]}, "next_atom_beyond_those_A": 3.25, "Voronoi_volume_A3": 17.6}, "top_over_its_two_ends_eV": {"r²SCAN": [1.97, 1.97]}, "top_over_the_lowest_form_eV": {"r²SCAN": 2.57}}, {"hop": 2, "between_forms": ["D", "F"], "atoms_that_move_A": [["Ru", 3.1]], "Ru_at_the_top": {"height_A": 2.62, "neighbours_A": {"Al": [2.33, 2.33, 2.35, 2.35]}, "next_atom_beyond_those_A": 3.26, "Voronoi_volume_A3": 17.7}, "top_over_its_two_ends_eV": {"r²SCAN": [4.19, 4.05]}, "top_over_the_lowest_form_eV": {"r²SCAN": 4.77}}], "lowest_route_along_[001]": {"hops_in_a_repeat": 5, "repeat_A": {"[001]": 2.98, "[1-30]": 0.0}, "highest_hop": 1, "migration_barrier_eV": {"r²SCAN": 2.57, "PBEsol": 2.46, "RPBE": 2.27}}, "lowest_route_along_[1-30]": {"hops_in_a_repeat": 18, "repeat_A": {"[001]": 0.0, "[1-30]": 9.42}, "highest_hop": 2, "migration_barrier_eV": {"r²SCAN": 4.77, "PBEsol": 4.68, "RPBE": 4.3}}}], "result": {"in the perfect crystal": {"migration_barrier_eV": {"r²SCAN": 4.25, "PBEsol": 4.12, "RPBE": 3.76}}, "along [001]": {"migration_barrier_eV": {"r²SCAN": 2.57, "PBEsol": 2.46, "RPBE": 2.27}}, "along [1-30]": {"migration_barrier_eV": {"r²SCAN": 4.77, "PBEsol": 4.68, "RPBE": 4.3}}, "segregation_energy_eV_negative_if_bound": {"r²SCAN": -0.04, "PBEsol": -0.05, "RPBE": -0.05}, "easiest_top_over_the_lowest_state_in_the_perfect_crystal_eV": {"r²SCAN": 2.53, "PBEsol": 2.41, "RPBE": 2.22}, "easiest_direction_less_the_perfect_crystal_eV": {"r²SCAN": -1.69, "PBEsol": -1.67, "RPBE": -1.49}, "agreement": "The methods agree on the sign. In r²SCAN, PBEsol and RPBE the migration barrier is lower along the boundary. They span 0.20 eV, or 12% of the largest.", "with_the_segregation_energy_counted": {"about": "That difference plus the segregation energy is the change in the activation energy of the flux that this defect carries, while it's dilute and in equilibrium with the perfect crystal. A strongly bound one soon fills its sites, and then gains less. Another defect may carry more.", "easiest_direction_less_the_perfect_crystal_eV": {"r²SCAN": -1.73, "PBEsol": -1.72, "RPBE": -1.54}, "agreement": "The methods agree on the sign. In r²SCAN, PBEsol and RPBE that flux has a lower activation energy along the boundary. They span 0.19 eV, or 11% of the largest."}, "second_code": "On the same structures and the relaxations' k-points, r²SCAN gives the easiest route a migration barrier of 2.55 eV in our DFT code and 2.55 eV in VASP, 0% apart.", "log10_rates": {"about": "The common logarithm of (kT/h) exp(−E/kT), per second, with that migration barrier as E. The prefactor is assumed, and entropies and correlation are left out, so it may be off by a few powers of ten. It's for a defect that is already there.", "at_100_C": {"easiest direction": {"r²SCAN": -21.8, "PBEsol": -20.3, "RPBE": -17.8, "spread": 4.0}, "perfect crystal": {"r²SCAN": -44.5, "PBEsol": -42.8, "RPBE": -37.9, "spread": 6.6}}, "at_400_C": {"easiest direction": {"r²SCAN": -6.1, "PBEsol": -5.3, "RPBE": -3.8, "spread": 2.3}, "perfect crystal": {"r²SCAN": -18.7, "PBEsol": -17.7, "RPBE": -15.0, "spread": 3.7}}}}, "structures": {"of": "Ru in place of Rh, with one Rh vacancy, at the boundary, relaxed in r²SCAN", "cell_A": [[8.9356, 0.0, 0.0], [0.0, 9.419, 0.0], [0.0, 0.0, 25.4271]], "boundary_at_z_A": 12.71, "symbols": "Al Al Al Al Al Al Al Al Al Al Al Al Al Al Al Rh Rh Rh Rh Rh Rh Rh Rh Rh Al Al Al Al Al Al Al Al Al Al Al Al Al Al Al Al Al Al Al Al Al Al Al Al Al Al Al Al Al Al Al Al Al Al Al Al Al Al Al Al Al Al Al Al Al Al Al Al Al Al Al Al Al Al Al Al Al Al Al Al Al Al Al Rh Rh Rh Rh Rh Rh Rh Rh Rh Rh Rh Rh Rh Rh Rh Rh Rh Rh Rh Rh Rh Rh Rh Rh Rh Rh Rh Rh Rh Rh Rh Rh Rh Rh Rh Rh Rh Rh Rh Rh Rh Rh Rh Rh Rh Rh Rh Rh Rh Rh Rh Rh Rh Rh Rh Rh Rh Rh Rh Rh Rh Rh Rh Rh Rh Rh Rh Ru", "lowest_form_A": [[1.49, 8.92, 0.0], [1.49, 6.07, 1.3], [1.49, 3.24, 1.94], [1.49, 3.24, 23.49], [1.49, 6.07, 24.12], [4.47, 8.92, 0.0], [4.47, 6.07, 1.3], [4.47, 3.24, 1.94], [4.47, 3.24, 23.49], [4.47, 6.07, 24.12], [7.45, 8.92, 0.0], [7.45, 6.07, 1.3], [7.45, 3.24, 1.94], [7.45, 3.24, 23.49], [7.45, 6.07, 24.12], [0.0, 4.36, 0.0], [0.0, 1.32, 1.29], [0.0, 1.32, 24.13], [2.98, 4.36, 0.0], [2.98, 1.32, 1.29], [2.98, 1.32, 24.13], [5.96, 4.36, 0.0], [5.96, 1.32, 1.29], [5.96, 1.32, 24.13], [1.49, 0.45, 3.06], [1.49, 7.06, 3.98], [1.49, 4.2, 4.96], [1.49, 1.42, 5.89], [1.48, 8.0, 6.86], [1.48, 5.2, 7.8], [1.47, 2.37, 8.77], [1.45, 8.95, 9.72], [1.46, 6.16, 10.79], [1.5, 3.34, 11.41], [1.47, 0.49, 12.74], [1.49, 3.35, 14.01], [1.45, 6.22, 14.6], [1.44, 8.95, 15.68], [1.49, 2.37, 16.67], [1.49, 5.22, 17.65], [1.49, 8.0, 18.57], [1.49, 1.42, 19.53], [1.49, 4.21, 20.47], [1.49, 7.06, 21.45], [1.49, 0.45, 22.36], [4.47, 0.45, 3.07], [4.47, 7.06, 3.98], [4.47, 4.2, 4.96], [4.47, 1.41, 5.9], [4.47, 8.0, 6.86], [4.47, 5.22, 7.78], [4.47, 2.35, 8.76], [4.47, 8.96, 9.67], [4.47, 6.18, 10.78], [4.47, 3.35, 11.42], [4.47, 0.51, 12.7], [4.47, 3.35, 14.02], [4.47, 6.17, 14.66], [4.47, 8.96, 15.76], [4.47, 2.35, 16.67], [4.47, 5.22, 17.65], [4.47, 8.0, 18.56], [4.47, 1.42, 19.53], [4.47, 4.21, 20.47], [4.47, 7.06, 21.45], [4.47, 0.45, 22.36], [7.45, 0.45, 3.07], [7.45, 7.06, 3.98], [7.45, 4.2, 4.96], [7.45, 1.42, 5.89], [7.45, 8.0, 6.86], [7.46, 5.2, 7.8], [7.46, 2.37, 8.77], [7.48, 8.95, 9.72], [7.47, 6.16, 10.79], [7.43, 3.34, 11.41], [7.47, 0.49, 12.74], [7.44, 3.35, 14.01], [7.49, 6.22, 14.6], [7.5, 8.95, 15.68], [7.45, 2.37, 16.67], [7.45, 5.22, 17.65], [7.45, 8.0, 18.57], [7.45, 1.42, 19.53], [7.45, 4.21, 20.47], [7.45, 7.06, 21.45], [7.45, 0.45, 22.36], [0.0, 7.96, 2.08], [-0.0, 5.1, 3.06], [-0.0, 2.35, 4.03], [-0.0, 8.94, 4.97], [-0.0, 6.12, 5.87], [-0.0, 3.3, 6.86], [-0.0, 0.47, 7.78], [-0.0, 7.07, 8.73], [-0.0, 1.43, 10.68], [-0.0, 8.09, 11.61], [-0.0, 5.01, 12.72], [0.0, 1.45, 14.8], [0.0, 4.36, 15.74], [0.0, 7.08, 16.68], [0.0, 0.48, 17.64], [0.0, 3.31, 18.55], [0.0, 6.11, 19.56], [0.0, 8.94, 20.45], [0.0, 2.35, 21.39], [0.0, 5.1, 22.37], [0.0, 7.96, 23.34], [2.98, 7.96, 2.08], [2.98, 5.1, 3.06], [2.98, 2.35, 4.03], [2.98, 8.94, 4.97], [2.97, 6.11, 5.88], [2.98, 3.3, 6.87], [2.97, 0.48, 7.78], [2.97, 7.07, 8.71], [2.99, 4.31, 9.67], [2.98, 1.44, 10.65], [2.97, 8.08, 11.44], [2.98, 5.08, 12.73], [2.97, 8.08, 14.0], [2.97, 1.44, 14.77], [2.98, 4.31, 15.76], [2.97, 7.07, 16.71], [2.97, 0.48, 17.64], [2.98, 3.31, 18.56], [2.98, 6.12, 19.55], [2.98, 8.94, 20.46], [2.98, 2.35, 21.39], [2.98, 5.11, 22.36], [2.98, 7.96, 23.34], [5.96, 7.96, 2.08], [5.96, 5.1, 3.06], [5.96, 2.35, 4.03], [5.96, 8.94, 4.97], [5.96, 6.11, 5.88], [5.96, 3.3, 6.87], [5.96, 0.48, 7.78], [5.96, 7.07, 8.71], [5.94, 4.31, 9.67], [5.95, 1.44, 10.65], [5.96, 8.08, 11.44], [5.96, 5.08, 12.73], [5.97, 8.08, 14.0], [5.97, 1.44, 14.77], [5.96, 4.31, 15.76], [5.97, 7.07, 16.71], [5.96, 0.48, 17.64], [5.96, 3.31, 18.56], [5.96, 6.12, 19.55], [5.96, 8.94, 20.46], [5.96, 2.35, 21.39], [5.96, 5.11, 22.36], [5.96, 7.96, 23.34], [-0.0, 4.3, 9.68]], "top_of_the_easiest_route_A": [[1.49, 8.92, 0.0], [1.49, 6.07, 1.3], [1.49, 3.24, 1.94], [1.49, 3.24, 23.49], [1.49, 6.07, 24.12], [4.47, 8.92, 0.0], [4.47, 6.07, 1.3], [4.47, 3.24, 1.94], [4.47, 3.24, 23.49], [4.47, 6.07, 24.12], [7.45, 8.92, 0.0], [7.45, 6.07, 1.3], [7.45, 3.24, 1.94], [7.45, 3.24, 23.49], [7.45, 6.07, 24.12], [0.0, 4.36, 0.0], [0.0, 1.32, 1.29], [0.0, 1.32, 24.13], [2.98, 4.36, 0.0], [2.98, 1.32, 1.29], [2.98, 1.32, 24.13], [5.96, 4.36, 0.0], [5.96, 1.32, 1.29], [5.96, 1.32, 24.13], [1.49, 0.44, 3.06], [1.49, 7.05, 3.98], [1.49, 4.19, 4.96], [1.49, 1.4, 5.87], [1.49, 7.97, 6.84], [1.49, 5.17, 7.76], [1.49, 2.32, 8.74], [1.49, 9.02, 9.5], [1.49, 5.94, 10.64], [1.49, 3.29, 11.42], [1.49, 0.79, 12.84], [1.49, 3.4, 14.03], [1.49, 6.2, 14.61], [1.49, 8.98, 15.71], [1.49, 2.39, 16.7], [1.49, 5.25, 17.65], [1.49, 8.02, 18.56], [1.49, 1.44, 19.55], [1.49, 4.22, 20.47], [1.49, 7.07, 21.45], [1.49, 0.46, 22.36], [4.47, 0.44, 3.06], [4.47, 7.05, 3.98], [4.47, 4.19, 4.96], [4.48, 1.4, 5.88], [4.47, 7.97, 6.86], [4.47, 5.19, 7.78], [4.48, 2.3, 8.76], [4.42, 8.91, 9.74], [4.41, 6.19, 10.8], [4.47, 3.3, 11.42], [4.44, 0.53, 12.73], [4.47, 3.4, 14.02], [4.46, 6.22, 14.61], [4.46, 9.0, 15.74], [4.48, 2.4, 16.69], [4.47, 5.25, 17.65], [4.47, 8.03, 18.57], [4.47, 1.44, 19.54], [4.47, 4.22, 20.48], [4.47, 7.07, 21.45], [4.47, 0.46, 22.36], [7.44, 0.44, 3.06], [7.45, 7.05, 3.98], [7.44, 4.19, 4.96], [7.43, 1.4, 5.88], [7.44, 7.97, 6.87], [7.44, 5.19, 7.78], [7.43, 2.3, 8.76], [7.5, 8.91, 9.74], [7.5, 6.19, 10.81], [7.44, 3.3, 11.42], [7.47, 0.53, 12.73], [7.44, 3.4, 14.02], [7.46, 6.22, 14.61], [7.46, 9.0, 15.74], [7.44, 2.4, 16.69], [7.44, 5.25, 17.66], [7.45, 8.02, 18.57], [7.45, 1.44, 19.54], [7.45, 4.22, 20.48], [7.45, 7.07, 21.45], [7.45, 0.46, 22.36], [0.0, 7.96, 2.08], [0.0, 5.1, 3.06], [-0.0, 2.34, 4.03], [-0.0, 8.92, 4.96], [0.0, 6.09, 5.88], [-0.01, 3.27, 6.86], [-0.02, 0.46, 7.75], [0.01, 7.04, 8.77], [-0.02, 4.24, 9.64], [0.01, 1.36, 10.67], [0.01, 5.08, 12.68], [0.02, 8.13, 13.86], [-0.01, 1.5, 14.82], [0.0, 4.35, 15.77], [-0.0, 7.1, 16.68], [0.0, 0.5, 17.65], [0.0, 3.33, 18.57], [0.0, 6.14, 19.55], [0.0, 8.95, 20.46], [-0.0, 2.37, 21.4], [0.0, 5.12, 22.36], [0.0, 7.97, 23.34], [2.98, 7.96, 2.08], [2.98, 5.1, 3.06], [2.98, 2.34, 4.03], [2.98, 8.92, 4.97], [2.98, 6.09, 5.88], [2.99, 3.28, 6.86], [3.0, 0.46, 7.75], [2.97, 7.04, 8.77], [3.0, 4.24, 9.64], [2.96, 1.36, 10.66], [2.97, 5.08, 12.68], [2.95, 8.13, 13.86], [2.99, 1.49, 14.82], [2.98, 4.35, 15.77], [2.98, 7.1, 16.68], [2.98, 0.5, 17.65], [2.98, 3.33, 18.57], [2.98, 6.14, 19.55], [2.98, 8.95, 20.46], [2.98, 2.37, 21.4], [2.98, 5.12, 22.36], [2.98, 7.97, 23.34], [5.96, 7.96, 2.08], [5.96, 5.1, 3.07], [5.96, 2.34, 4.03], [5.96, 8.91, 4.97], [5.96, 6.1, 5.88], [5.96, 3.28, 6.87], [5.96, 0.44, 7.79], [5.96, 7.04, 8.74], [5.96, 4.26, 9.67], [5.96, 1.37, 10.68], [5.95, 8.03, 11.44], [5.96, 5.11, 12.68], [5.96, 8.14, 13.98], [5.96, 1.5, 14.8], [5.96, 4.36, 15.77], [5.96, 7.1, 16.71], [5.96, 0.51, 17.65], [5.96, 3.33, 18.57], [5.96, 6.14, 19.56], [5.96, 8.95, 20.46], [5.96, 2.37, 21.4], [5.96, 5.12, 22.36], [5.96, 7.97, 23.35], [1.49, 8.06, 11.64]]}, "run_times": ["search for forms and paths on the learned potential PET-MAD (155 atoms): 1,510 s on 16 vCPUs (AMD EPYC).", "force constants on the learned potential PET-MAD, from which DFT's optimiser starts, 7 runs (155 atoms): 57 to 267 s each on 8 vCPUs (AMD EPYC, Intel Xeon).", "r²SCAN relaxations of forms, paths and saddles in our DFT code, 7 runs (155 atoms): 14 to 117 s each on one H100.", "search for forms and paths on the learned potential PET-MAD, 9 runs (127 to 155 atoms): 2 to 176 s each on 8 vCPUs (AMD EPYC, Intel Xeon).", "r²SCAN single point, with a search for lower electronic states, in our DFT code, 15 runs (127 to 432 atoms): 30 to 143 s each on one H100.", "PBEsol stresses of the perfect crystal, for its lattice, in our DFT code (2 atoms): 10 s on 16 vCPUs (AMD EPYC).", "PBEsol single point, with a search for lower electronic states, in our DFT code, 6 runs (127 to 155 atoms): 19 to 29 s each on one H100.", "RPBE stresses of the perfect crystal, for its lattice, in our DFT code (2 atoms): 8 s on 16 vCPUs (AMD EPYC).", "RPBE single point, with a search for lower electronic states, in our DFT code, 6 runs (127 to 155 atoms): 20 to 22 s each on one H100.", "r²SCAN single point, with a search for lower electronic states, in our DFT code (156 atoms): 38 s on one H200.", "PBEsol single point, with a search for lower electronic states, in our DFT code (156 atoms): 18 s on one H200.", "RPBE single point, with a search for lower electronic states, in our DFT code (156 atoms): 21 s on one H200.", "r²SCAN relaxations of forms, paths and saddles in our DFT code, 4 runs (127 atoms): 193 to 794 s each on 8 vCPUs (AMD EPYC 9755).", "r²SCAN single point, with a search for lower electronic states, in our DFT code (128 atoms): 207 s on 16 vCPUs (AMD EPYC).", "PBEsol single point, with a search for lower electronic states, in our DFT code (128 atoms): 87 s on 16 vCPUs (AMD EPYC).", "RPBE single point, with a search for lower electronic states, in our DFT code (128 atoms): 80 s on 16 vCPUs (AMD EPYC).", "r²SCAN relaxation in our DFT code (127 atoms): 154 s on 8 vCPUs (AMD EPYC 9755).", "r²SCAN relaxation in our DFT code (431 atoms): 15 s on one H100."]}